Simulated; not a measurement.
{"what": "One Cl atom of 5 eV hits bare Ru(0001), along the normal, as an ion from a plasma would", "aimed_at": "point 1 of an evenly scattered sequence", "series": "Other records change one of the energy, the projectile, the angle, the aim and the surface.", "method": "Born–Oppenheimer dynamics on r²SCAN forces from plane-wave PAW DFT in VASP, at a cutoff of 400 eV, with the PAW files Ru_sv_GW and Cl_h, the Γ point, Gaussian smearing of 0.2 eV and no dipole correction. Our script moved the atoms by velocity Verlet, with a varying time step. The slab was relaxed in r²SCAN, to forces of 0.02 eV/Å, and starts at rest, with no thermal or zero-point motion. The Cl arrives as a neutral atom with 5 eV far from the surface, and stands for an ion that has been neutralised on its way in. It starts 1.0 Å beyond a bond's length, without spin, which the metal would soon quench, and at the speed that gives the total energy of the spin-polarised atom far away. The atoms at the slab's back are on weak springs, with friction and a mass of at least 16 daltons, so that they take up the shock as a deep solid would. Atoms over 5.3 Å to the side of the first contact have a weaker friction, which takes up what would have spread sideways, unless the projectile has touched them or they're off their sites. Spin-polarised states are tried as atoms come loose, but only for H and for those with two or more unpaired electrons when free, and not always for fast ones, which can be taken out from 1 Å beyond a bond's length. If a trial's state is lower, and the atom or group that gains the moment is loose, that gets the difference back as motion, having been pulled back by too high a state. Otherwise the difference is lost. Whatever comes clear of the slab is taken out of the cell, and its energy is corrected for the rest of its way by calculating it and the slab apart. The run ends 60 fs after the last atom had 1 eV or was on its way out, or at a limit of time or steps. It goes on for up to 510 fs after the hardest collision while a halogen, or a projectile heavier than He, is driven in and most of the energy is potential, since it may then rebound. If a bond has changed, an atom other than H is over 2 Å from its place, or the slab has gained or lost an atom, it's then relaxed with its back held, which is a sudden quench.", "surface": "The slab was cut from the bulk crystal, with 5 atomic layers. The lowest 2 are held at the bulk's places. For this impact it was repeated sideways, to 2.33 times the area. The cell is Ru₁₄₀, over 176 Å², and 8.4 Å thick. Here only 28 atoms count as its back, and the rest are free.", "known_errors": "This is one trajectory, and no yield or mean. The first collision changes smoothly with the aim and the energy, but what leaves and what damage stays can change wholly with a shift of a few tenths of an Å, as a real surface's vibrations would bring. The surface is undamaged, where one under a plasma is soon disordered. The electrons stay in their ground state, so an ion's neutralisation energy and any heating of the electrons are left out. The usual cells' sizes and frictions were tested with the learned potential NEP89 and a ZBL repulsion, on 780 impacts of Ar at 25 to 75 eV on 13 surfaces, against cells of about 800 to 1,500 atoms, which for the amorphous ones were wider but no deeper. The projectile's fate was the same in 97%, and the energy that it kept differed by a mean 0.4% of the impact's. Where either cell lost an atom off its top, both lost as many in about 70%. The counts of broken bonds differed by 28% of their mean. This sort of impact hasn't been checked against measurements.", "doubts": ["Some of these results are doubtful; see the notes after them."], "depths": "Depths count down from the host's top, which is the highest atom of its own elements in the slab at rest, outside any loose molecule, and are negative above that. Bonds are judged by distance.", "first_atoms_near_the_line_of_flight_in_r²SCAN": [{"atom": "Ru", "depth_Å": 0.0, "off_the_line_by_Å": 0.77, "bonded_to": "9 Ru", "its_shortest_bond_Å": 2.57, "Bader_charge_e": -0.06}, {"atom": "Ru", "depth_Å": 2.05, "off_the_line_by_Å": 1.3, "bonded_to": "12 Ru", "its_shortest_bond_Å": 2.57, "Bader_charge_e": 0.07}, {"atom": "Ru", "depth_Å": 2.05, "off_the_line_by_Å": 1.39, "bonded_to": "12 Ru", "its_shortest_bond_Å": 2.57, "Bader_charge_e": 0.07}, {"atom": "Ru", "depth_Å": 4.2, "off_the_line_by_Å": 0.77, "bonded_to": "12 Ru", "its_shortest_bond_Å": 2.65, "Bader_charge_e": -0.01}], "outcome_in_r²SCAN": "The Cl stays, and once relaxed lies 2.0 Å above the host's top, bonded to 3 Ru (2.50 to 2.51 Å). Nothing leaves within 395 fs. Once relaxed, the slab's remaining atoms are within 0.1 Å of their places, and no bond between them is broken or new.", "the_trajectory_in_r²SCAN": {"fs": 395, "steps": 161, "the_projectile's_greatest_depth_Å": -1.39, "its_closest_approaches_Å": {"Ru": 1.7}, "greatest_kinetic_energy_of_one_of_the_slab's_atoms_eV": {"Ru": {"in_the_trajectory": 3.16, "from_a_head-on_collision_of_two_free_atoms": 3.84}}, "where_the_energy_is_at_the_end_eV": {"the_motion_of_all_that_left": 0.0, "the_motion_of_all_that_stayed": 3.34, "potential_energy": -0.54, "taken_up_by_friction": 2.05, "lost_by_the_total's_error": 0.15}, "some_steps": {"columns": ["fs", "the projectile's depth, Å", "its kinetic energy, eV", "its nearest atom, Å", "the slab's kinetic energy, eV", "the potential energy, eV"], "rows": [[1.3, -3.32, 6.88, "Ru 3.41", 0.0, -1.88], [11.3, -2.69, 7.95, "Ru 2.79", 0.01, -2.97], [20.7, -2.06, 8.35, "Ru 2.18", 0.01, -3.4], [31.6, -1.46, 2.26, "Ru 1.70", 0.82, 1.92], [33.6, -1.41, 1.77, "Ru 1.72", 1.49, 1.73], [48.2, -1.55, 4.24, "Ru 2.20", 2.77, -2.07], [61.0, -1.9, 4.71, "Ru 2.35", 1.45, -1.22], [73.5, -2.29, 4.49, "Ru 2.69", 1.52, -1.07], [131.1, -3.16, 3.06, "Ru 3.09", 2.11, -0.29], [190.3, -2.4, 4.11, "Ru 2.69", 1.92, -1.38], [238.2, -1.74, 1.74, "Ru 2.16", 3.4, -0.75], [369.0, -2.71, 0.64, "Ru 2.10", 2.35, 0.07]]}}, "the_hardest_collision": {"about": "The step with the greatest force on the projectile, before anything had left. Its potential energy counts from the slab at rest and the projectile far away, and is a single point in each method on r²SCAN's structures. ", "fs": 31.6, "depth_Å": -1.46, "nearest_atom": "Ru", "distance_Å": 1.7, "r²SCAN_force_eV_per_Å": 26.7, "the_projectile's_kinetic_energy_eV": 2.26, "potential_energy_eV": {"r²SCAN": 1.93, "r²SCAN+rVV10": 1.71, "PBEsol": 1.3, "RPBE": 2.67}, "the_methods'_spread": "1.37 eV, which is 27% of the impact's energy"}, "afterwards": {"about": "The slab was relaxed in r²SCAN to forces of 0.02 eV/Å, which can leave a few tenths of an eV of strain. The lasting energy is that of this slab over the untouched slab's and the free projectile's. The other methods' are single points on r²SCAN's structures. One k-point couples the damage to its periodic images, so each method's value includes +0.04 eV, by which a shifted 2×2 mesh changes r²SCAN's on the same structures.", "lasting_energy_eV (negative is downhill)": {"r²SCAN": -3.89, "r²SCAN+rVV10": -4.09, "PBEsol": -4.18, "RPBE": -3.32}, "methods_on_its_sign": "they agree", "the_projectile's_place": "10.12 -0.05 1.96"}, "starting_structure": {"about": "36 atoms at and beneath the first contact, relaxed in r²SCAN. All places are in Cartesian Å, with x and y from the aim, and z from the host's top. The line of flight crosses x = y = 0 at z = 2.00.", "cell": [[9.343, -10.788, 0.0], [14.014, 2.697, 0.0], [0.0, 0.0, 22.4]], "atoms": ["Ru -0.77 -0.04 0.00", "Ru 1.57 1.30 0.00", "Ru 1.57 -1.39 0.00", "Ru -0.77 2.65 0.00", "Ru -0.77 -2.74 0.00", "Ru -3.10 1.30 0.00", "Ru -3.10 -1.39 0.00", "Ru 3.90 -0.04 0.00", "Ru 1.57 4.00 0.00", "Ru 1.57 -4.09 0.00", "Ru 3.90 2.65 0.00", "Ru 3.90 -2.74 0.00", "Ru -3.10 4.00 0.00", "Ru -3.10 -4.09 0.00", "Ru -0.77 5.35 0.00", "Ru 0.01 1.30 -2.05", "Ru 0.01 -1.39 -2.05", "Ru -2.33 -0.04 -2.05", "Ru 2.35 -0.04 -2.05", "Ru -2.33 2.65 -2.05", "Ru 2.35 2.65 -2.05", "Ru -2.33 -2.74 -2.05", "Ru 2.35 -2.74 -2.05", "Ru 0.01 4.00 -2.05", "Ru 0.01 -4.09 -2.05", "Ru -4.66 1.30 -2.05", "Ru 4.68 1.30 -2.05", "Ru -4.66 -1.39 -2.05", "Ru 4.68 -1.39 -2.05", "Ru -0.77 -0.04 -4.20", "Ru 1.57 1.30 -4.20", "Ru 1.57 -1.39 -4.20", "Ru -0.77 2.65 -4.20", "Ru -0.77 -2.74 -4.20", "Ru -3.10 1.30 -4.20", "Ru -3.10 -1.39 -4.20"]}, "notes_on_the_results": {"doubts": ["The total energy fell by up to 0.15 eV (3% of the impact's energy)."]}, "run_times": ["a relaxation in VASP, with no result: 5,925 s on 32 vCPUs (AMD EPYC).", "r²SCAN relaxation in VASP (140 atoms): 9,055 s on 32 vCPUs (Intel Xeon).", "single points of a free atom or molecule in VASP, in several spin states (r²SCAN) (1 atoms): 28 s on 16 vCPUs (AMD EPYC).", "a leg of a r²SCAN trajectory in VASP, 7 runs (141 atoms): 6,500 to 13,695 s each on 32 vCPUs (AMD EPYC, Intel Xeon).", "r²SCAN relaxation in VASP, after an impact (141 atoms): 6,971 s on 32 vCPUs (Intel Xeon).", "single points in VASP (r²SCAN, r²SCAN+rVV10, PBEsol, RPBE), 3 runs (140 to 141 atoms): 2,133 to 3,000 s each on 32 vCPUs (AMD EPYC, Intel Xeon).", "single points of a free atom or molecule in VASP, in several spin states (r²SCAN, r²SCAN+rVV10, PBEsol, RPBE) (1 atoms): 68 s on 16 vCPUs (AMD EPYC).", "single point in VASP (r²SCAN), 2 runs (140 to 141 atoms): 4,143 to 4,396 s each on 32 vCPUs (AMD EPYC, Intel Xeon).", "r²SCAN single point in VASP, with Bader's charges by critic2 (140 atoms): 2,023 s on 32 vCPUs (AMD EPYC)."]}